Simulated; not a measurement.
{"formula": "Sc3O2F5", "space_group": "Pnma", "property": "Bader charges", "method": {"name": "r²SCAN, with Bader's analysis of the density", "program": "our DFT code", "known_error": "In our tests on over 100 crystals, our DFT code's and VASP's mean charges of an element differed by 0.01 e in the median, and by about 0.3 e at most, in perchlorates, where our DFT code's match a calculation with all the electrons."}, "notes": ["A Bader charge is not an oxidation state: in a salt it's usually smaller, and in an alloy it also counts how the atoms share the space.", "Our own script averages the atoms' charges, and gives any maximum of the density on a bond between two like atoms of a non-metal or metalloid to those atoms.", "The remaining notes are on the crystal's structure and ground state.", "The gap of a halide in r²SCAN is typically 25 to 35% too narrow, by our tests."], "structure": {"cell": {"a": 5.263, "b": 16.363, "c": 4.972}, "sites": [["Sc", "4c", 0.2359, 0.25, 0.0466], ["Sc", "8d", 0.1672, 0.097, 0.4578], ["O", "8d", 0.0408, 0.6691, 0.7991], ["F", "4c", 0.0983, 0.25, 0.6537], ["F", "8d", 0.1215, 0.5159, 0.7155], ["F", "8d", 0.1642, 0.6225, 0.3189]], "relaxed_in": "r²SCAN", "starting_structure": "a guess, made by putting other elements into another crystal's structure, and relaxing or resizing it with learned potentials"}, "values": {"mean_charges_e": {"Sc": 2.19, "O": -1.32, "F": -0.79}, "mean_basin_volumes_Å3": {"Sc": 8.2, "O": 12.0, "F": 11.7}}, "ground_state": {"method": "r²SCAN", "program": "our DFT code", "energy_above_hull_meV_per_atom": 3, "magnetic_order": "none"}, "run_times": {"this_property": ["Our DFT code, r²SCAN single point with Bader charges (40 atoms, 100 k-points): 20 s on 16 vCPUs (Intel Xeon)."]}}